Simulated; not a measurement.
{"material": "P4₁2₁2 TeO₂(100) on C2/c Lu₂SiO₅(11-1)", "family": "junctions of semiconductors and insulators", "design": {"substrate": "Lu2SiO5", "film": "TeO2", "fit": 1}, "method": "One abrupt interface between two stoichiometric slabs in vacuum, at 0 K, with the film strained to the substrate. Indices are on the axes of each space group's standard setting. Each crystal was relaxed beforehand in r²SCAN+rVV10 in VASP. The learned potential PET-MAD ranked its faces and endings, and with D3 chose the arrangement, and but for magnetic metals and some other magnets set the film's thinning and inner displacements and each slab's far face, which DFT holds as they are. r²SCAN+rVV10 in our DFT code (PAW, 480 eV, dipole correction) relaxed up to 6 Å on each side of the interface, and the same atoms of each slab alone, for up to three pairs of endings. The values are those of the pair with the highest work of separation less the cost of its two cuts, which is the potential's less what the bare slabs gain in DFT. Band edges are those of the unstrained bulk crystals in HSE06, plus any spin–orbit shift from r²SCAN in VASP, lined up by the atoms' potentials in each slab's middle, and followed to the interface along any field there.", "check_against_measurements": {"summary": "The valence offsets were compared with published measurements on 103 pairs, whatever face was measured, and the conduction offsets on 40, many of them derived from measured gaps. They were 0.91 and 0.93 eV off (root mean square). Half of the valence offsets were within 0.38 eV, but 19 missed by over 1 eV, and the worst by 3.9 eV. Sorted afterwards, those with a face that is said to be made neutral by a partly filled plane, or with a warning of a field, did no better than predicting no change, and those with a gap of over 6 eV were about 1.2 eV off. The work and the dipole are unchecked. About a fifth of the library was added after this comparison: most of its magnets, ordered alloys and semimetals, every crystal of over 24 atoms, and those with Pr, Nd or a noble gas.", "properties": {"valence offset": {"bar": "missed, with a mean error in a change of 0.92 eV, against a bar of 0.35 and 1.76 for predicting no change", "least_change_taken_as_resolved": "0.95 eV"}, "conduction offset": {"bar": "missed, with a mean error in a change of 0.70 eV, against a bar of 0.35 and 1.42 for predicting no change", "least_change_taken_as_resolved": "0.95 eV"}}}, "known_limit": "Where our DFT code holds a lanthanide's 4f shell in the core, it uses pslibrary's PAW files with an added f projector. That projector was set by agreement with VASP, so a repeat in VASP isn't wholly independent.", "warnings": ["The 4f electrons of Lu are held in the core, as for a trivalent atom, by pslibrary's PAW files with an added f projector that was set by agreement with VASP.", "Only those faces of Lu₂SiO₅ that have small cells were tried, so it may have one of lower energy.", "Nothing tests how far the two crystals would react in time, or whether this interface could be grown. Other faces, endings or oxygen contents can give very different values."], "caution": "Some of these results are doubtful; see the notes after them.", "substrate": {"formula": "Lu2SiO5", "space_group": "C2/c", "lattice_lengths_A": [14.141, 6.564, 10.09], "face": "(11-1)", "cells_in_the_ending": 1, "outer_planes_before_relaxing": "LuO₂, LuSiO₃ at 0.9 Å, Lu₂O at 1.6 Å, O₂ at 2.0 Å (the cut goes through a plane of LuO₃, and leaves it partly filled, with LuO₂)", "on_the_relaxed_bare_face": "each element's outermost atom lies at a depth of 0.0 Å for O, 0.3 Å for Lu and 1.0 Å for Si", "hse06_gap_eV": 6.52, "r2scan_rvv10_gap_without_spin_orbit_coupling_eV": 5.37, "spin_orbit_coupling_included": true, "bare_ionisation_energy_eV": 7.15, "bare_electron_affinity_eV": 0.64}, "film": {"formula": "TeO2", "space_group": "P4_12_12", "lattice_lengths_A": [4.776, 4.776, 7.6], "face": "(100)", "cells_in_the_ending": 1, "outer_planes_before_relaxing": "Te, O at 0.5 Å, O₂ at 1.1 Å, O at 1.6 Å (the cut goes through a plane of Te₂, and leaves it partly filled, with Te)", "on_the_relaxed_bare_face": "each element's outermost atom lies at a depth of 0.0 Å for Te and 0.1 Å for O", "note": "The lattice lengths are the unstrained crystal's, and the bare levels the strained film's.", "hse06_gap_eV": 4.13, "r2scan_rvv10_gap_without_spin_orbit_coupling_eV": 3.46, "spin_orbit_coupling_included": true, "bare_ionisation_energy_eV": 6.71, "bare_electron_affinity_eV": 2.59}, "fit": "2 cells of TeO₂(100) on 1 of Lu₂SiO₅(11-1), with [001] along [1-10], in 72.6 Å² and 224 atoms; the film is strained by +2.7% and −2.6% in the plane and +0.5% along its normal", "values": {"valence_offset_eV": 0.63, "conduction_offset_eV": -1.76, "work_of_separation_J_per_m2": 1.02, "shortest_distance_across_A": 2.17, "interface_dipole_eV": 0.19, "alignment": "straddling (type I), with the lower conduction edge in TeO₂ and the higher valence edge in TeO₂"}, "standard_errors": {}, "definitions": {"valence_offset_eV": "The film's valence edge less the substrate's.", "conduction_offset_eV": "The film's conduction edge less the substrate's.", "work_of_separation_J_per_m2": "The energy to part the interface into two relaxed slabs, with the film still strained.", "shortest_distance_across_A": "The shortest distance between an atom of the substrate and one of the film.", "interface_dipole_eV": "How far joining raises the film's levels against the substrate's, from where a common vacuum level puts them."}, "search": ["the learned potential PET-MAD, with D3's dispersion, relaxed 32 placings, and has a work of separation of 1.04 J/m² for this one", "Lu₂SiO₅ ends, before relaxing and in one cell of its face, in LuO₂, LuSiO₃ at 0.9 Å, Lu₂O at 1.6 Å, O₂ at 2.0 Å (the cut goes through a plane of LuO₃, and leaves it partly filled, with LuO₂)", "TeO₂ ends, before relaxing and in one cell of its face, in Te, O at 0.5 Å, O₂ at 1.1 Å, O at 1.6 Å (the cut goes through a plane of Te₂, and leaves it partly filled, with Te)", "TeO₂ is chiral, and the search may have laid it in either hand"], "other_endings": [], "bonding": "shortest distance across 2.17 Å (O–Lu, the film's atom first); contacts within 1.17 times their covalent radii and 0.7 Å of both atoms' shortest: O–Lu 2.8 per nm² at 2.17–2.20 Å, Te–O 1.4 per nm² at 2.18 Å", "structure": {"cell_A": [[7.795, 0.0, 0.0], [-0.168, 9.313, 0.0], [0.0, 0.0, 56.0]], "symbols": "O O Lu O O Lu O Si O Lu Lu O O O Si O O Si O O O Lu Lu O Si O Lu O O Lu O O O O Lu O O Lu O Si O Lu Lu O O O Si O O Si O O O Lu Lu O Si O Lu O O Lu O O O O Lu O O Lu O Si O Lu Lu O O O Si O O Si O O O Lu Lu O Si O Lu O O Lu O O O O Lu O O Lu O Si O Lu Lu O O O Si O O Si O O O Lu Lu O Si O Lu O O Lu O O Te O O O O Te Te O O O O Te Te O O O O Te Te O O O O Te Te O O O O Te Te O O O O Te Te O O O O Te Te O O O O Te Te O O O O Te Te O O O O Te Te O O O O Te Te O O O O Te Te O O O O Te Te O O O O Te Te O O O O Te Te O O O O Te", "substrate_atoms": 128, "positions_from_the_learned_potential_A": [[3.35, 8.35, 7.18], [0.93, 3.57, 7.34], [3.95, 6.33, 7.55], [0.49, 0.86, 7.88], [2.92, 1.81, 8.04], [1.32, 8.33, 8.03], [5.24, 4.66, 7.95], [1.37, 2.22, 8.09], [2.16, 6.2, 8.48], [4.29, 0.45, 8.72], [0.43, 4.94, 8.84], [7.36, 7.1, 8.78], [4.71, 7.14, 9.33], [5.32, 2.29, 9.36], [5.16, 3.9, 9.37], [1.05, 2.71, 9.69], [2.41, 8.71, 9.8], [6.2, 7.62, 9.81], [6.01, 9.22, 9.9], [6.54, 4.28, 10.22], [3.87, 4.37, 10.27], [3.08, 6.43, 10.72], [7.05, 1.83, 10.67], [1.3, 5.29, 10.91], [2.05, 9.25, 11.31], [6.37, 7.04, 11.32], [2.28, 3.3, 11.4], [0.66, 0.2, 11.52], [3.12, 1.27, 11.51], [7.3, 5.18, 12.06], [2.68, 8.06, 12.21], [0.36, 3.14, 12.36], [6.13, 1.33, 12.6], [3.63, 5.74, 12.78], [6.78, 8.57, 12.87], [3.4, 3.17, 13.39], [5.83, 4.28, 13.43], [4.2, 1.12, 13.45], [0.07, 6.77, 13.52], [4.25, 4.53, 13.67], [4.99, 8.49, 14.02], [7.17, 2.66, 14.19], [3.22, 7.34, 14.26], [2.57, 0.09, 14.53], [7.66, 0.18, 14.73], [0.27, 4.58, 14.97], [0.13, 6.19, 15.03], [3.91, 5.03, 15.19], [5.32, 1.78, 15.23], [1.31, 0.62, 15.39], [1.16, 2.23, 15.45], [1.57, 6.63, 15.69], [6.66, 6.72, 15.89], [5.84, 8.78, 16.16], [2.06, 4.15, 16.23], [4.08, 7.63, 16.4], [4.98, 2.28, 16.75], [1.36, 0.04, 16.9], [5.03, 5.69, 16.97], [3.4, 2.53, 16.99], [5.83, 3.64, 17.03], [2.29, 7.55, 17.55], [5.6, 1.07, 17.64], [3.1, 5.48, 17.82], [1.1, 3.69, 18.06], [6.39, 8.1, 18.24], [1.91, 1.62, 18.34], [6.16, 5.54, 18.86], [0.8, 6.64, 18.89], [6.96, 3.49, 18.92], [2.84, 9.14, 18.98], [7.01, 6.89, 19.13], [0.12, 1.54, 19.48], [2.14, 5.02, 19.66], [6.16, 0.39, 19.73], [5.33, 2.46, 19.99], [2.63, 2.54, 20.2], [3.04, 6.94, 20.44], [2.89, 8.56, 20.5], [6.68, 7.4, 20.66], [0.29, 4.14, 20.69], [4.07, 2.98, 20.85], [3.93, 4.6, 20.91], [4.33, 9.0, 21.15], [1.63, 9.08, 21.36], [0.97, 1.83, 21.62], [4.82, 6.52, 21.69], [7.01, 0.68, 21.87], [-0.05, 4.64, 22.22], [4.13, 2.4, 22.37], [0.0, 8.05, 22.43], [6.17, 4.9, 22.46], [0.8, 6.0, 22.49], [5.22, 0.6, 23.01], [0.57, 3.44, 23.11], [5.86, 7.84, 23.31], [3.83, 6.04, 23.52], [1.52, 1.12, 23.7], [4.69, 3.99, 23.79], [1.09, 7.9, 24.38], [3.54, 8.98, 24.37], [1.9, 5.86, 24.46], [5.64, 2.14, 24.54], [1.98, 9.24, 24.61], [2.9, 3.87, 24.97], [4.93, 7.36, 25.2], [1.11, 2.72, 25.22], [0.33, 4.81, 25.62], [5.45, 4.92, 25.59], [5.83, 9.29, 26.01], [5.82, 1.58, 26.06], [1.79, 0.46, 26.12], [3.13, 6.43, 26.21], [6.82, 5.3, 26.46], [6.63, 6.91, 26.51], [7.27, 2.12, 26.58], [4.61, 2.08, 27.04], [3.8, 4.17, 26.97], [-0.08, 8.75, 27.19], [2.06, 3.03, 27.43], [2.75, 6.97, 27.75], [6.64, 4.56, 27.88], [2.83, 0.94, 28.06], [1.18, 7.21, 27.86], [3.6, 8.3, 28.05], [0.27, 2.99, 28.46], [3.39, 5.64, 28.57], [0.77, 0.87, 28.66], [1.42, 1.89, 48.82], [2.47, 3.43, 48.72], [4.81, 4.87, 47.86], [7.6, 2.48, 48.09], [1.96, 5.67, 47.23], [3.39, 4.27, 46.9], [7.02, 4.0, 46.59], [5.66, 2.8, 46.09], [3.69, 5.68, 45.38], [0.7, 3.39, 45.55], [6.56, 5.14, 44.89], [5.15, 6.31, 44.37], [1.31, 1.92, 44.15], [2.7, 3.12, 43.68], [4.68, 4.75, 43.02], [7.66, 2.49, 43.06], [1.79, 5.41, 42.42], [3.22, 4.22, 41.95], [7.12, 4.04, 41.69], [5.74, 2.83, 41.23], [3.69, 5.81, 40.62], [0.8, 3.42, 40.67], [6.57, 5.15, 40.01], [5.15, 6.35, 39.55], [1.33, 1.88, 39.29], [2.71, 3.08, 38.82], [4.68, 4.75, 38.22], [7.66, 2.49, 38.26], [1.79, 5.41, 37.61], [3.22, 4.22, 37.15], [7.12, 4.04, 36.89], [5.74, 2.83, 36.42], [3.69, 5.81, 35.82], [0.8, 3.42, 35.87], [6.56, 5.17, 35.17], [5.15, 6.36, 34.73], [1.36, 1.99, 34.42], [2.76, 3.16, 33.94], [4.61, 4.81, 33.36], [-0.05, 2.69, 33.37], [1.6, 5.39, 32.84], [3.13, 4.44, 32.24], [6.97, 3.92, 31.94], [5.88, 2.25, 31.74], [3.61, 6.27, 31.27], [0.37, 3.49, 30.59], [5.39, 4.41, 30.42], [5.01, 6.22, 29.96], [1.33, 6.54, 48.82], [2.39, 8.08, 48.72], [4.89, 0.21, 47.86], [7.52, 7.14, 48.09], [2.04, 1.01, 47.23], [3.3, 8.93, 46.9], [6.94, 8.66, 46.59], [5.57, 7.46, 46.09], [3.78, 1.02, 45.38], [0.62, 8.05, 45.55], [6.64, 0.48, 44.89], [5.24, 1.65, 44.37], [1.22, 6.58, 44.15], [2.61, 7.78, 43.68], [4.76, 0.09, 43.02], [7.57, 7.15, 43.06], [1.88, 0.76, 42.42], [3.13, 8.88, 41.95], [7.04, 8.69, 41.69], [5.65, 7.49, 41.23], [3.78, 1.16, 40.62], [0.71, 8.08, 40.67], [6.66, 0.49, 40.01], [5.24, 1.69, 39.55], [1.24, 6.54, 39.29], [2.63, 7.73, 38.82], [4.76, 0.09, 38.22], [7.57, 7.15, 38.26], [1.88, 0.76, 37.61], [3.13, 8.88, 37.15], [7.04, 8.69, 36.89], [5.65, 7.49, 36.42], [3.78, 1.16, 35.82], [0.71, 8.08, 35.87], [6.63, 0.45, 35.14], [5.19, 1.6, 34.64], [1.18, 6.51, 34.55], [2.51, 7.76, 33.9], [4.55, 0.19, 33.31], [7.49, 7.16, 33.61], [1.8, 0.89, 32.7], [2.84, 8.83, 32.25], [7.14, 8.36, 31.99], [6.37, 6.71, 31.41], [3.8, 1.43, 30.0], [1.03, 8.03, 31.28], [5.95, 9.09, 30.26], [5.64, 1.57, 29.94]], "relaxed_positions_A": [[3.35, 8.35, 7.18], [0.93, 3.57, 7.34], [3.95, 6.33, 7.55], [0.49, 0.86, 7.88], [2.92, 1.81, 8.04], [1.32, 8.33, 8.03], [5.24, 4.66, 7.95], [1.37, 2.22, 8.09], [2.16, 6.2, 8.48], [4.29, 0.45, 8.72], [0.43, 4.94, 8.84], [7.36, 7.1, 8.78], [4.71, 7.14, 9.33], [5.32, 2.29, 9.36], [5.16, 3.9, 9.37], [1.05, 2.71, 9.69], [2.41, 8.71, 9.8], [6.2, 7.62, 9.81], [6.01, 9.22, 9.9], [6.54, 4.28, 10.22], [3.87, 4.37, 10.27], [3.08, 6.43, 10.72], [7.05, 1.83, 10.67], [1.3, 5.29, 10.91], [2.05, 9.25, 11.31], [6.37, 7.04, 11.32], [2.28, 3.3, 11.4], [0.66, 0.2, 11.52], [3.12, 1.27, 11.51], [7.3, 5.18, 12.06], [2.68, 8.06, 12.21], [0.36, 3.14, 12.36], [6.13, 1.33, 12.6], [3.63, 5.74, 12.78], [6.78, 8.57, 12.87], [3.4, 3.17, 13.39], [5.83, 4.28, 13.43], [4.2, 1.12, 13.45], [0.07, 6.77, 13.52], [4.25, 4.53, 13.67], [4.99, 8.49, 14.02], [7.17, 2.66, 14.19], [3.22, 7.34, 14.26], [2.57, 0.09, 14.53], [7.66, 0.18, 14.73], [0.27, 4.58, 14.97], [0.13, 6.19, 15.03], [3.91, 5.03, 15.19], [5.32, 1.78, 15.23], [1.31, 0.62, 15.39], [1.16, 2.23, 15.45], [1.57, 6.63, 15.69], [6.66, 6.72, 15.89], [5.84, 8.78, 16.16], [2.06, 4.15, 16.23], [4.08, 7.63, 16.4], [4.98, 2.28, 16.75], [1.36, 0.04, 16.9], [5.03, 5.69, 16.97], [3.4, 2.53, 16.99], [5.83, 3.64, 17.03], [2.29, 7.55, 17.55], [5.6, 1.07, 17.64], [3.1, 5.48, 17.82], [1.1, 3.69, 18.06], [6.39, 8.1, 18.24], [1.91, 1.62, 18.34], [6.16, 5.54, 18.86], [0.8, 6.64, 18.89], [6.96, 3.49, 18.92], [2.84, 9.14, 18.98], [7.01, 6.89, 19.13], [0.12, 1.54, 19.48], [2.14, 5.02, 19.66], [6.16, 0.39, 19.73], [5.33, 2.46, 19.99], [2.63, 2.54, 20.2], [3.04, 6.94, 20.44], [2.89, 8.56, 20.5], [6.68, 7.4, 20.66], [0.29, 4.14, 20.69], [4.07, 2.98, 20.85], [3.93, 4.6, 20.91], [4.33, 9.0, 21.15], [1.63, 9.08, 21.36], [0.97, 1.83, 21.62], [4.82, 6.52, 21.69], [7.01, 0.68, 21.87], [-0.05, 4.64, 22.22], [4.13, 2.4, 22.37], [0.0, 8.05, 22.43], [6.17, 4.9, 22.46], [0.8, 6.0, 22.49], [5.22, 0.6, 23.01], [0.57, 3.44, 23.11], [5.87, 7.85, 23.29], [3.85, 6.05, 23.51], [1.54, 1.14, 23.68], [4.68, 4.0, 23.76], [1.12, 7.91, 24.34], [3.57, 8.98, 24.36], [1.92, 5.87, 24.42], [5.6, 2.15, 24.52], [2.0, 9.26, 24.58], [2.9, 3.9, 24.94], [4.94, 7.36, 25.15], [1.13, 2.74, 25.18], [0.35, 4.83, 25.57], [5.45, 4.9, 25.57], [5.85, 9.3, 25.99], [5.82, 1.6, 26.03], [1.8, 0.47, 26.09], [3.14, 6.43, 26.16], [6.83, 5.3, 26.42], [6.64, 6.92, 26.45], [7.27, 2.16, 26.52], [4.62, 2.1, 27.03], [3.78, 4.18, 26.9], [-0.07, 8.75, 27.12], [2.07, 3.03, 27.38], [2.77, 6.99, 27.68], [6.7, 4.59, 27.85], [2.83, 0.96, 27.98], [1.2, 7.23, 27.79], [3.61, 8.33, 27.99], [0.28, 2.98, 28.39], [3.4, 5.66, 28.51], [0.78, 0.88, 28.57], [1.4, 1.87, 48.72], [2.45, 3.42, 48.62], [4.79, 4.86, 47.77], [7.59, 2.47, 47.99], [1.94, 5.66, 47.14], [3.37, 4.26, 46.81], [7.01, 3.99, 46.5], [5.64, 2.79, 45.99], [3.67, 5.67, 45.28], [0.69, 3.38, 45.45], [6.54, 5.13, 44.8], [5.13, 6.3, 44.27], [1.29, 1.91, 44.05], [2.68, 3.11, 43.58], [4.66, 4.74, 42.92], [7.64, 2.48, 42.97], [1.78, 5.4, 42.32], [3.2, 4.21, 41.86], [7.11, 4.02, 41.59], [5.72, 2.82, 41.13], [3.68, 5.8, 40.53], [0.78, 3.41, 40.57], [6.56, 5.14, 39.91], [5.13, 6.34, 39.46], [1.31, 1.87, 39.19], [2.7, 3.06, 38.73], [4.66, 4.74, 38.12], [7.64, 2.48, 38.17], [1.78, 5.4, 37.52], [3.2, 4.21, 37.06], [7.11, 4.02, 36.79], [5.72, 2.82, 36.33], [3.68, 5.8, 35.73], [0.78, 3.41, 35.77], [6.55, 5.16, 35.08], [5.14, 6.34, 34.65], [1.34, 1.98, 34.34], [2.73, 3.15, 33.86], [4.6, 4.79, 33.28], [-0.06, 2.64, 33.27], [1.58, 5.37, 32.76], [3.12, 4.42, 32.18], [6.95, 3.88, 31.86], [5.83, 2.26, 31.66], [3.61, 6.25, 31.21], [0.32, 3.42, 30.51], [5.39, 4.42, 30.34], [5.0, 6.21, 29.89], [1.32, 6.53, 48.72], [2.37, 8.07, 48.62], [4.87, 0.2, 47.77], [7.5, 7.13, 47.99], [2.03, 1.0, 47.14], [3.29, 8.92, 46.81], [6.92, 8.65, 46.5], [5.56, 7.45, 45.99], [3.76, 1.01, 45.28], [0.6, 8.03, 45.45], [6.63, 0.47, 44.8], [5.22, 1.64, 44.27], [1.21, 6.57, 44.05], [2.6, 7.77, 43.58], [4.74, 0.08, 42.92], [7.56, 7.14, 42.97], [1.86, 0.75, 42.32], [3.11, 8.87, 41.86], [7.02, 8.68, 41.59], [5.64, 7.48, 41.13], [3.76, 1.15, 40.53], [0.69, 8.07, 40.57], [6.64, 0.48, 39.91], [5.22, 1.68, 39.46], [1.22, 6.53, 39.19], [2.61, 7.72, 38.73], [4.74, 0.08, 38.12], [7.56, 7.14, 38.17], [1.86, 0.75, 37.52], [3.11, 8.87, 37.06], [7.02, 8.68, 36.79], [5.64, 7.48, 36.33], [3.76, 1.15, 35.73], [0.69, 8.07, 35.77], [6.61, 0.44, 35.06], [5.18, 1.59, 34.56], [1.18, 6.5, 34.47], [2.5, 7.74, 33.8], [4.54, 0.17, 33.23], [7.49, 7.14, 33.52], [1.83, 0.89, 32.63], [2.84, 8.82, 32.18], [7.14, 8.35, 31.91], [6.36, 6.72, 31.34], [3.8, 1.41, 29.91], [1.03, 8.03, 31.2], [5.96, 9.11, 30.19], [5.63, 1.57, 29.87]], "largest_force_eV_per_A": 0.029}, "notes_on_the_results": {"warnings": ["Lu₂SiO₅'s bare levels, and so the dipole, are those of its partly filled plane, and may be far from a real surface's. So may the line-up, where the crystals hardly bond.", "The slab of TeO₂ carries a field, by which its levels are put 0.16 eV lower at the interface than in its middle. The values are less sure for that.", "TeO₂'s bare levels, and so the dipole, are those of its partly filled plane, and may be far from a real surface's. So may the line-up, where the crystals hardly bond.", "The joined cell has rearranged, moving an atom of O in TeO₂ by 1.4 Å, and another search could end elsewhere.", "The crystals have begun to react or mix, and the values include that. These atoms have lost at least half of their shortest bonds to their own crystal, and are bonded to the other: 1 O of TeO₂ (from Te to Lu)."]}, "run_times": ["structure search with the learned potential PET-MAD and D3 (224 atoms): 753 s on 16 vCPUs (AMD EPYC).", "r²SCAN+rVV10 potentials and edges of a bulk crystal in our DFT code (32 atoms): 26 s on 16 vCPUs (AMD EPYC).", "HSE06 band edges of a bulk crystal in our DFT code (32 atoms): 62 s on 60 vCPUs (AMD EPYC).", "r²SCAN+rVV10 potentials and edges of a bulk crystal in our DFT code (12 atoms): 5 s on 16 vCPUs (AMD EPYC).", "HSE06 band edges of a bulk crystal in our DFT code (12 atoms): 10 s on 16 vCPUs (AMD EPYC).", "r²SCAN+rVV10 relaxation of a slab in our DFT code, 3 runs (128 to 224 atoms): 255 to 3,791 s each on 16 vCPUs (AMD EPYC, Intel Xeon).", "r²SCAN+rVV10 single point of a slab in our DFT code, 2 runs (128 to 224 atoms): 148 to 2,608 s each on 16 vCPUs (AMD EPYC, Intel Xeon).", "r²SCAN+rVV10 relaxation of a slab in our DFT code (96 atoms): 105 s on 16 vCPUs (AMD EPYC).", "r²SCAN+rVV10 single point of a slab in our DFT code (96 atoms): 78 s on 16 vCPUs (Intel Xeon)."]}